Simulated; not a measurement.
{"formula": "RaThSb2", "space_group": "R-3m", "property": "band gap", "method": {"name": "HSE06, without phonons or spin–orbit coupling, but for the values that name the coupling", "program": "dft", "known_error": "In our tests on 27 semiconductors to which it gave under 1 eV, HSE06 missed the measured gap by 0.2 eV on average."}, "notes": ["The change that spin–orbit coupling makes to the gap is from HSE06 made self-consistent with it.", "The gap with the coupling is the one to compare with measurement.", "In our tests on 16 gaps under 4 eV, HSE06 with the coupling was 0.2 eV narrower than measured on average, and it can be 1 eV narrower in an ionic crystal.", "Coordinates of k are in the reciprocal axes of the conventional cell.", "The remaining notes are on the crystal's structure and ground state.", "Nearly all the compounds of Ra from which the hull is built are copies of like elements' compounds, so a missing competing phase is likelier than usual."], "structure": {"cell": {"a": 4.709, "c": 24.386}, "sites": [["Ra", "3a", 0, 0, 0], ["Th", "3b", 0, 0, 0.5], ["Sb", "6c", 0, 0, 0.2368]], "relaxed_in": "r²SCAN+rVV10", "starting_structure": "a guess, made by putting other elements into another crystal's structure, with its cell estimated from like compounds, by learned potentials and a fit to DFT's volumes"}, "values": {"band_gap_eV": 0.37, "gap_type": "indirect", "valence_top_at": "Γ", "conduction_bottom_at": "zone-boundary point k = (0, 0.5, 1)", "least_direct_gap_eV": 0.86, "least_direct_gap_at": "zone-boundary point k = (0, 0.5, 1)", "band_gap_with_spin_orbit_eV": 0.12, "least_direct_gap_with_spin_orbit_eV": 0.51}, "ground_state": {"method": "r²SCAN+rVV10", "program": "dft", "energy_above_hull_meV_per_atom": 0, "band_gap_eV": 0.34, "band_gap_with_spin_orbit_eV": 0.15, "magnetic_order": "none"}, "run_times": {"this_property": ["HSE06 single point with band energies (4 atoms, 108 k-points, bands at 2 k-points): 24 s on 16 vCPUs (AMD EPYC).", "HSE06 single point (4 atoms, 36 k-points): 8 s on 16 vCPUs (AMD EPYC).", "HSE06+SOC single point (4 atoms, 36 k-points): 1.7 min on 16 vCPUs (AMD EPYC).", "Together these used 36 vCPU-minutes."]}}